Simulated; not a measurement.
{"series": "Adsorption of the methylaluminium chlorides on amorphous Si₃N₄ with 4.3 NH₂ and 4.3 NH per nm², beyond DFT", "what_changes": "the number of Cl", "about": "These values are gathered from the members' own records, and the series may have further members that aren't given here. A pair of members is compared in the methods that have both. The methods disagree on it if two put it in opposite orders, each by more than any stated margin, and it's otherwise too close to tell if one is within that margin. Signs are counted likewise. A percentage is null where the mean size is within the margin. Agreement between methods doesn't show that they're right.", "quantities": [{"quantity": "adsorption energy, in eV", "methods_and_checks": ["Plane-wave PAW DFT, with one adsorbate in a periodic slab's cell. A learned potential proposed the poses, r²SCAN+rVV10 relaxed the best, and the other functionals took its lowest structure, which they relaxed again on metals and left as it was elsewhere, so another form may be lower in them. Each value is for the lowest structure found in which the adsorbate stays whole, counted from the clean slab and the free adsorbate, and is negative for binding. A member that reacted in every start, or in effect in its lowest structure, is missing. Reactions weren't searched for and no barrier was calculated, so a member with no remark on a lower product may be only metastable too. Members can also differ in their cell, as each one's coverage shows, and unlike surfaces in their slab's thickness and in how fully they're ended. The methods beyond DFT are single points on r²SCAN+rVV10's structures. The RPA takes the whole slab and PBEsol's orbitals, and rSE adds renormalised single excitations. A CCSD(T)-corrected value is RPA+rSE's on the slab, or failing that r²SCAN+rVV10's, plus CCSD(T)'s difference from it on a capped cluster."], "members": [{"member": "AlMe3", "note": "0.9 per nm²; Al bonded to the surface's N at 2.04 Å; counted from a metastable form of the clean slab; counted from the monomer, though its vapour can be largely dimers; in r²SCAN+rVV10 its class is unchecked against measurements; in CCSD(T) its class is unchecked against measurements", "CCSD(T)-corrected": -1.56, "RPA+rSE": -1.59, "RPA": -1.4, "r²SCAN+rVV10": -1.65, "rev-vdW-DF2": -1.46, "RPBE-D3": -1.5, "HSE06-D3": -1.79, "ωB97M-V": -1.66}, {"member": "AlMe2Cl", "note": "0.9 per nm²; Al bonded to the surface's N at 1.97 Å, hydrogen-bonded; counted from a metastable form of the clean slab; counted from the monomer, though its vapour can be largely dimers; in r²SCAN+rVV10 its class is unchecked against measurements; in CCSD(T) its class is unchecked against measurements", "CCSD(T)-corrected": -1.91, "RPA+rSE": -1.9, "RPA": -1.78, "r²SCAN+rVV10": -1.98, "rev-vdW-DF2": -1.81, "RPBE-D3": -1.81, "HSE06-D3": -2.14, "ωB97M-V": -2.0}, {"member": "AlCl3", "note": "0.9 per nm²; Al bonded to the surface's N at 1.91 Å, hydrogen-bonded; counted from a metastable form of the clean slab; counted from the monomer, though its vapour can be largely dimers; in r²SCAN+rVV10 its class is unchecked against measurements; in CCSD(T) its class is unchecked against measurements", "CCSD(T)-corrected": -2.46, "RPA+rSE": -2.43, "RPA": -2.32, "r²SCAN+rVV10": -2.53, "rev-vdW-DF2": -2.34, "RPBE-D3": -2.34, "HSE06-D3": -2.73, "ωB97M-V": -2.56}], "agreement": {"margin": 0.05, "all methods": {"on_each_member's_sign": {"agree": 3, "disagree": 0}, "on_each_pair's_order": {"agree": 3, "disagree": 0}}, "RPA+rSE against CCSD(T)-corrected": {"on_each_member's_sign": {"agree": 3, "disagree": 0}, "on_each_pair's_order": {"agree": 3, "disagree": 0}, "mean_difference": 0.00333, "mean_absolute_difference_as_percent_of_the_mean_size": 1.2, "mean_absolute_difference_in_changes_between_members_as_percent_of_their_mean_size": 6.7}, "RPA against CCSD(T)-corrected": {"on_each_member's_sign": {"agree": 3, "disagree": 0}, "on_each_pair's_order": {"agree": 3, "disagree": 0}, "mean_difference": 0.143, "mean_absolute_difference_as_percent_of_the_mean_size": 7.3, "mean_absolute_difference_in_changes_between_members_as_percent_of_their_mean_size": 3.3}, "r²SCAN+rVV10 against CCSD(T)-corrected": {"on_each_member's_sign": {"agree": 3, "disagree": 0}, "on_each_pair's_order": {"agree": 3, "disagree": 0}, "mean_difference": -0.0767, "mean_absolute_difference_as_percent_of_the_mean_size": 3.9, "mean_absolute_difference_in_changes_between_members_as_percent_of_their_mean_size": 2.2}, "rev-vdW-DF2 against CCSD(T)-corrected": {"on_each_member's_sign": {"agree": 3, "disagree": 0}, "on_each_pair's_order": {"agree": 3, "disagree": 0}, "mean_difference": 0.107, "mean_absolute_difference_as_percent_of_the_mean_size": 5.4, "mean_absolute_difference_in_changes_between_members_as_percent_of_their_mean_size": 2.2}, "RPBE-D3 against CCSD(T)-corrected": {"on_each_member's_sign": {"agree": 3, "disagree": 0}, "on_each_pair's_order": {"agree": 3, "disagree": 0}, "mean_difference": 0.0933, "mean_absolute_difference_as_percent_of_the_mean_size": 4.7, "mean_absolute_difference_in_changes_between_members_as_percent_of_their_mean_size": 6.7}, "HSE06-D3 against CCSD(T)-corrected": {"on_each_member's_sign": {"agree": 3, "disagree": 0}, "on_each_pair's_order": {"agree": 3, "disagree": 0}, "mean_difference": -0.243, "mean_absolute_difference_as_percent_of_the_mean_size": 12.3, "mean_absolute_difference_in_changes_between_members_as_percent_of_their_mean_size": 4.4}, "ωB97M-V against CCSD(T)-corrected": {"on_each_member's_sign": {"agree": 3, "disagree": 0}, "on_each_pair's_order": {"agree": 3, "disagree": 0}, "mean_difference": -0.0967, "mean_absolute_difference_as_percent_of_the_mean_size": 4.9, "mean_absolute_difference_in_changes_between_members_as_percent_of_their_mean_size": 1.1}}}]}